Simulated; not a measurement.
{"property": "how strain changes a point defect's energies", "host": "silicon", "formula": "Si", "defect": "Sb on a site of Si paired with Te on a site of Si", "symbol": "Sb_Si–Te_Si", "method": "Plane-wave PAW DFT, in a supercell of 256 sites with one k-point away from Γ, Gaussian smearing of 0.01 eV and no symmetry, at 0 K and without vibrations, dispersion or spin–orbit coupling. Each charge starts from its own lowest site, structure and spin, which a search of many sites, rebonded shapes and random moves had found in r²SCAN and HSE06, without strain and with an older build. Other low shapes or spins were tried again here, and any that came lower was taken. HSE06 relaxed the atoms to 0.005 eV/Å without strain, and to 0.01 at each strain of the series. DD-r²SCAN and r²SCAN each moved the atoms again, without strain. Each method has its own lattice and elastic constants, and its cutoff's middle is 390 eV in HSE06, 450 eV in DD-r²SCAN and 450 eV in r²SCAN. DD-r²SCAN is a dielectric-dependent global hybrid on r²SCAN, whose 8.5% of exact exchange is the inverse of r²SCAN's optical permittivity. G₀W₀ gives only the slope of the host's gap, on r²SCAN's orbitals and lattice and among 6×6×6 k-points, and warned that its gap or screening isn't converged. Each relaxed cell was searched for lower electronic states, with an open shell's net spin held. A strained one starts from the unstrained structure and magnetic order, so another form may come lower under strain. Dipoles come from the stress less the perfect supercell's, averaged over the defect's own symmetry. Charged formation energies have Kumagai and Oba's correction, with r²SCAN's static permittivity and its slope in the strain. Their dipoles take the band edge's own slope, in place of the program's estimated offset.", "known_error": "Against measurements, and as a share of their mean size, HSE06 missed the volumes of 12 dopants in Si, Ge, GaAs and diamond by 20% on average, the pressure shifts of 16 levels in Si, Ge, GaAs and InP by 19%, and the traceless dipoles of 6 defects in Si and diamond by 26%, with every clear sign right. Most of those levels' shifts are largely the band's own. No other host was checked, and so no oxide or nitride.", "definitions": "Strain and stress are positive in tension. The conventional cell's a lies along x and its b in the plane of x and y, and tensors are listed as xx, yy, zz, yz, xz and xy. The elastic dipole is minus the formation energy's slope in the strain, with the atoms' chemical potentials fixed. The relaxation volume is that energy's slope in the pressure, where 1 Å³ is 6.24 meV/GPa. It's the crystal's change of volume at a fixed number of sites. An atom's listed neighbours are only its nearest, and may leave out bonds that are over about a tenth longer. A charged defect's values depend on where its electrons go, and have the Fermi level tied to the valence band's top unless they name the conduction band. Where a strain splits either edge, dipoles and slopes take its mean, while the series takes the highest valence state and the lowest conduction one. Under biaxial strain the crystal is a film on the named plane with a free face, and under uniaxial stress a bar along the named direction with free sides, both by linear elasticity. Slopes are for the printed orientation under each equivalent plane or direction. The series takes at each sign the one that lowers the energy most, as if the defect could turn. Each charge is oriented and turned by itself, so the difference of two charges' printed slopes needn't be a level's.", "notes": ["At the charge +2: In the search this pair lay above its separated parts at every Fermi level, so it isn't bound, and would last only while they can't move.", "By the search it can also take the charge +3, at which it wasn't strained."], "host_crystal": {"space_group": "Fd-3m", "a_b_c_Å": {"HSE06": [5.439, 5.439, 5.439], "DD-r²SCAN": [5.438, 5.438, 5.438], "r²SCAN": [5.444, 5.444, 5.444]}, "volume_per_atom_Å3": {"HSE06": 20.11, "DD-r²SCAN": 20.1, "r²SCAN": 20.17}, "bulk_modulus_GPa": {"HSE06": 98, "DD-r²SCAN": 99, "r²SCAN": 97}, "elastic_constants_in_HSE06_GPa": {"C11": 169, "C12": 63, "C44": 81}, "band_gap_eV": {"HSE06": 1.14, "DD-r²SCAN": 1.13, "r²SCAN": 0.77}, "gap_under_pressure_meV_per_GPa": {"HSE06": -17.8, "DD-r²SCAN": -17.0, "r²SCAN": -17.7, "G₀W₀": -15.4}, "dipole_to_add_per_unit_charge_for_the_conduction_band_in_HSE06_eV": [-1.7, -1.7, -1.7, 0.0, 0.0, 0.0]}, "states": [{"charge": 2, "net_spin_μB": 1, "structure_in_HSE06": {"point_group_within_0.04_Å": "3m", "in_words": "One Te has 3 Si at 2.58 Å and 1 Sb at 3.05 Å, and lies on a site of Si, which in the perfect crystal has 4 neighbours at a mean 2.35 Å. One Sb has 3 Si at 2.51 Å, and lies 0.55 Å from a site of Si, which in the perfect crystal has 4 neighbours at a mean 2.35 Å. The largest moments, in μB, are 0.36 on Sb and 0.12 on Te.", "nearest_atoms_Å": ["Sb -0.88 0.88 0.88", "Te 0.88 -0.88 -0.88", "Si 0.95 2.10 2.10", "Si -2.10 2.10 -0.95", "Si -2.10 -0.95 2.10", "Si -0.68 -2.33 -2.33", "Si 2.33 0.68 -2.33", "Si 2.33 -2.33 0.68"]}, "Bader_charges_and_volumes_in_HSE06": "Te -0.68 e and 33.9 Å³; Sb -0.48 e and 30.7 Å³", "elastic_dipole_eV": {"HSE06": [15.4, 15.4, 15.4, 1.5, -1.5, -1.5], "DD-r²SCAN": [15.8, 15.8, 15.8, 1.6, -1.6, -1.6], "r²SCAN": [15.7, 15.7, 15.7, 1.5, -1.5, -1.5]}, "relaxation_volume_Å3": {"HSE06": 25.2, "DD-r²SCAN": 25.7, "r²SCAN": 26.0}, "relaxation_volume_with_the_Fermi_level_at_the_conduction_band_Å3": {"HSE06": 19.5, "DD-r²SCAN": 20.2, "r²SCAN": 20.3}, "slopes_of_the_formation_energy": {"meV_per_%_of_biaxial_strain": {"(0 0 1), (0 1 0), (1 0 0)": {"HSE06": -194, "DD-r²SCAN": -201, "r²SCAN": -199}}, "meV_per_%_of_strain_under_uniaxial_stress": {"[1 1 0], [1 0 1], [0 1 -1]": {"HSE06": -75, "DD-r²SCAN": -77, "r²SCAN": -77}, "[1 -1 0], [1 0 -1], [0 1 1]": {"HSE06": -106, "DD-r²SCAN": -111, "r²SCAN": -109}}}}, {"charge": 1, "net_spin_μB": 0, "structure_in_HSE06": {"point_group_within_0.04_Å": "3m", "in_words": "One Sb has 3 Si at 2.54 Å, and lies on a site of Si, which in the perfect crystal has 4 neighbours at a mean 2.35 Å. One Te lies between the sites, with 3 Si at 2.54 Å. A site of Si, which in the perfect crystal has 4 neighbours at a mean 2.35 Å, is empty, with 1 Sb at 2.23 Å and 3 Si at 2.69 Å from its middle. The host's other largest moves are Si by 0.33 Å, Si by 0.33 Å and Si by 0.33 Å.", "nearest_atoms_Å": ["Te -0.84 0.84 0.84", "Sb 1.06 -1.06 -1.06", "Si 1.33 1.78 1.78", "Si -1.78 1.78 -1.33", "Si -1.78 -1.33 1.78", "Si -0.26 -2.60 -2.60", "Si 2.60 0.26 -2.60", "Si 2.60 -2.60 0.26"]}, "Bader_charges_and_volumes_in_HSE06": "Sb -0.26 e and 31.9 Å³; Te -0.71 e and 30.6 Å³", "elastic_dipole_eV": {"HSE06": [14.4, 14.4, 14.4, 2.0, -2.0, -2.0], "DD-r²SCAN": [14.9, 14.9, 14.9, 2.1, -2.1, -2.1], "r²SCAN": [14.7, 14.7, 14.7, 1.9, -1.9, -1.9]}, "relaxation_volume_Å3": {"HSE06": 23.5, "DD-r²SCAN": 24.1, "r²SCAN": 24.3}, "relaxation_volume_with_the_Fermi_level_at_the_conduction_band_Å3": {"HSE06": 20.6, "DD-r²SCAN": 21.3, "r²SCAN": 21.5}, "slopes_of_the_formation_energy": {"meV_per_%_of_biaxial_strain": {"(0 0 1), (0 1 0), (1 0 0)": {"HSE06": -181, "DD-r²SCAN": -188, "r²SCAN": -186}}, "meV_per_%_of_strain_under_uniaxial_stress": {"[1 1 0], [1 0 1], [0 1 -1]": {"HSE06": -63, "DD-r²SCAN": -66, "r²SCAN": -67}, "[1 -1 0], [1 0 -1], [0 1 1]": {"HSE06": -106, "DD-r²SCAN": -110, "r²SCAN": -108}}}}, {"charge": 0, "net_spin_μB": 1, "structure_in_HSE06": {"point_group_within_0.04_Å": "3m", "in_words": "One Sb has 3 Si at 2.54 Å, and lies on a site of Si, which in the perfect crystal has 4 neighbours at a mean 2.35 Å. One Te has 3 Si at 2.57 Å, and lies 1.00 Å from a site of Si, which in the perfect crystal has 4 neighbours at a mean 2.35 Å. The host's other largest moves are Si by 0.38 Å, Si by 0.37 Å and Si by 0.37 Å.", "nearest_atoms_Å": ["Te -0.94 0.94 0.94", "Sb 0.94 -0.94 -0.94", "Si -0.40 -2.47 -2.47", "Si 2.46 0.40 -2.46", "Si 2.47 -2.47 0.40", "Si 1.21 1.94 1.94", "Si -1.94 1.94 -1.21", "Si -1.94 -1.21 1.94"]}, "Bader_charges_and_volumes_in_HSE06": "Sb -0.24 e and 31.6 Å³; Te -0.59 e and 30.5 Å³", "elastic_dipole_eV": {"HSE06": [13.2, 13.2, 13.2, 1.5, -1.5, -1.5], "DD-r²SCAN": [13.8, 13.8, 13.8, 1.5, -1.5, -1.5], "r²SCAN": [13.6, 13.6, 13.6, 1.4, -1.4, -1.4]}, "relaxation_volume_Å3": {"HSE06": 21.6, "DD-r²SCAN": 22.4, "r²SCAN": 22.5}, "slopes_of_the_formation_energy": {"meV_per_%_of_biaxial_strain": {"(0 0 1), (0 1 0), (1 0 0)": {"HSE06": -166, "DD-r²SCAN": -175, "r²SCAN": -172}}, "meV_per_%_of_strain_under_uniaxial_stress": {"[1 1 0], [1 0 1], [0 1 -1]": {"HSE06": -62, "DD-r²SCAN": -66, "r²SCAN": -65}, "[1 -1 0], [1 0 -1], [0 1 1]": {"HSE06": -93, "DD-r²SCAN": -98, "r²SCAN": -96}}}}], "levels": [{"transition": "(+2/+1)", "above_the_valence_band_eV": {"HSE06": 0.24, "DD-r²SCAN": 0.27, "r²SCAN": 0.08}, "growth_of_its_distance_from_the_valence_band_meV_per_GPa": {"HSE06": -11, "DD-r²SCAN": -10, "r²SCAN": -10}, "growth_of_its_distance_from_the_conduction_band_meV_per_GPa": {"HSE06": -7, "DD-r²SCAN": -7, "r²SCAN": -7}}, {"transition": "(+1/0)", "above_the_valence_band_eV": {"HSE06": 1.05, "DD-r²SCAN": 0.96, "r²SCAN": 0.69}, "growth_of_its_distance_from_the_valence_band_meV_per_GPa": {"HSE06": -12, "DD-r²SCAN": -11, "r²SCAN": -12}, "growth_of_its_distance_from_the_conduction_band_meV_per_GPa": {"HSE06": -6, "DD-r²SCAN": -6, "r²SCAN": -6}}], "agreement_of_the_methods": "Each of the defect's volumes and slopes has 3 methods. Of the 18 that aren't close to zero, they agree on every sign, and their range is a median 4% of the largest size. They agree on the order of the charges' volumes.", "series_in_HSE06": {"hydrostatic_pressure": {"volume_change_%": [-1.5, 0.0, 1.5], "pressure_GPa": [1.52, 0.0, -1.42], "band_gap_eV": [1.109, 1.136, 1.162], "charge_+2": {"change_in_formation_energy_meV": [234, 0, -229], "the_same_at_the_conduction_band_meV": [180, 0, -177], "mean_distance_from_Te_to_its_3_nearest_Si_Å": [2.571, 2.581, 2.592], "mean_distance_from_Sb_to_its_3_nearest_Si_Å": [2.505, 2.514, 2.524]}, "charge_+1": {"change_in_formation_energy_meV": [218, 0, -214], "the_same_at_the_conduction_band_meV": [191, 0, -188], "mean_distance_from_Sb_to_its_3_nearest_Si_Å": [2.535, 2.545, 2.554], "mean_distance_from_Te_to_its_3_nearest_Si_Å": [2.529, 2.539, 2.549]}, "charge_0": {"change_in_formation_energy_meV": [199, 0, -197], "mean_distance_from_Sb_to_its_3_nearest_Si_Å": [2.533, 2.542, 2.552], "mean_distance_from_Te_to_its_3_nearest_Si_Å": [2.563, 2.573, 2.584]}, "(+2/+1)_above_the_valence_band_eV": [0.221, 0.237, 0.253], "(+1/0)_above_the_valence_band_eV": [1.027, 1.045, 1.062]}, "biaxial_strain_on_(0 0 1)_unless_another_is_named": {"strain_%": [-2.0, -1.0, 0.0, 1.0, 2.0], "stress_GPa": [-3.92, -1.9, 0.0, 1.8, 3.49], "volume_change_per_unit_strain": 1.26, "band_gap_eV": [0.89, 1.015, 1.136, 0.965, 0.799], "rise_of_the_valence_top_beyond_its_mean_slope_meV": [97, 46, 0, 86, 169], "what_spin–orbit_coupling_would_add_to_that_rise_meV": [0, 0, 0, -14, -16], "charge_+2": {"change_in_formation_energy_meV": [559, 280, 0, -28, -72], "the_same_at_the_conduction_band_meV": [67, 38, 0, -370, -746], "mean_distance_from_Te_to_its_3_nearest_Si_Å": [2.564, 2.573, 2.581, 2.59, 2.599], "mean_distance_from_Sb_to_its_3_nearest_Si_Å": [2.499, 2.506, 2.514, 2.523, 2.533]}, "charge_+1": {"change_in_formation_energy_meV": [436, 221, 0, -100, -213], "the_same_at_the_conduction_band_meV": [190, 100, 0, -271, -550], "mean_distance_from_Sb_to_its_3_nearest_Si_Å": [2.529, 2.537, 2.545, 2.553, 2.561], "mean_distance_from_Te_to_its_3_nearest_Si_Å": [2.523, 2.531, 2.539, 2.547, 2.556]}, "charge_0": {"change_in_formation_energy_meV": [266, 148, 0, -188, -415], "mean_distance_from_Sb_to_its_3_nearest_Si_Å": [2.527, 2.535, 2.542, 2.551, 2.56], "mean_distance_from_Te_to_its_3_nearest_Si_Å": [2.551, 2.563, 2.573, 2.58, 2.583]}, "(+2/+1)_above_the_valence_band_eV": [0.114, 0.178, 0.237, 0.165, 0.097], "(+1/0)_above_the_valence_band_eV": [0.875, 0.971, 1.045, 0.958, 0.844], "notes": ["At +2%, (+1/0) lies in the conduction band, so the charge 0 isn't stable in the gap there, though the supercell holds it."]}, "uniaxial_stress_along_[1 1 0]_unless_another_is_named": {"strain_%": [-1.0, 0.0, 1.0], "stress_GPa": [-1.76, 0.0, 1.7], "volume_change_per_unit_strain": 0.59, "band_gap_eV": [1.027, 1.136, 1.048], "rise_of_the_valence_top_beyond_its_mean_slope_meV": [74, 0, 40], "what_spin–orbit_coupling_would_add_to_that_rise_meV": [-13, 0, -5], "charge_+2": {"direction": ["[1 1 0]", null, "[1 -1 0]"], "change_in_formation_energy_meV": [221, 0, -34], "the_same_at_the_conduction_band_meV": [3, 0, -210], "mean_distance_from_Te_to_its_3_nearest_Si_Å": [2.574, 2.581, 2.583], "mean_distance_from_Sb_to_its_3_nearest_Si_Å": [2.509, 2.514, 2.517]}, "charge_+1": {"direction": ["[1 1 0]", null, "[1 -1 0]"], "change_in_formation_energy_meV": [134, 0, -71], "the_same_at_the_conduction_band_meV": [25, 0, -159], "mean_distance_from_Sb_to_its_3_nearest_Si_Å": [2.54, 2.545, 2.547], "mean_distance_from_Te_to_its_3_nearest_Si_Å": [2.532, 2.539, 2.54]}, "charge_0": {"direction": ["[1 1 0]", null, "[1 -1 0]"], "change_in_formation_energy_meV": [51, 0, -103], "mean_distance_from_Sb_to_its_3_nearest_Si_Å": [2.538, 2.542, 2.545], "mean_distance_from_Te_to_its_3_nearest_Si_Å": [2.566, 2.573, 2.575]}, "(+2/+1)_above_the_valence_band_eV": [0.15, 0.237, 0.2], "(+1/0)_above_the_valence_band_eV": [0.962, 1.045, 1.013]}}, "run_times": ["r²SCAN relaxation and search for lower states of the perfect supercell, in the DFT code (256 atoms): 158 s on 16 vCPUs (AMD EPYC).", "r²SCAN relaxation, in the DFT code, 2 runs (256 atoms): 292 to 581 s each on 8 vCPUs (AMD EPYC 9755).", "HSE06 relaxation and search for lower states of the perfect supercell, in the DFT code (256 atoms): 30 s on one H200.", "HSE06 relaxation and search for lower states, in the DFT code, 3 runs (256 atoms): 39 to 48 s each on one H100.", "HSE06 relaxations and searches for lower states under strain of the perfect supercell, in the DFT code, 2 runs (256 atoms): 59 to 105 s each on one H100.", "HSE06 relaxations and searches for lower states under strain of the perfect supercell, in the DFT code, 2 runs (256 atoms): 61 to 65 s each on one H200.", "HSE06 relaxations and searches for lower states under strain, in the DFT code, 3 runs (256 atoms): 264 to 291 s each on one H100.", "DD-r²SCAN relaxation and search for lower states of the perfect supercell, in the DFT code (256 atoms): 47 s on one H200.", "DD-r²SCAN relaxation and search for lower states, in the DFT code, 3 runs (256 atoms): 55 to 109 s each on one H100.", "r²SCAN relaxation and search for lower states, in the DFT code, 3 runs (256 atoms): 301 to 1,047 s each on 16 vCPUs (AMD EPYC 9755)."]}